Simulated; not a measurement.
{"formula": "V2ReSi", "space_group": "Ama2", "property": "Bader charges", "method": {"name": "r²SCAN, with Bader's analysis of the density", "program": "our DFT code", "known_error": "In our tests on over 100 crystals, our DFT code's and VASP's mean charges of an element differed by 0.01 e in the median, and by about 0.3 e at most, in perchlorates, where our DFT code's match a calculation with all the electrons."}, "notes": ["Sites are numbered by element in the order of the structure's list, and are given only where an element's atoms differ by 0.05 e or more.", "A Bader charge is not an oxidation state: in a salt it's usually smaller, and in an alloy it also counts how the atoms share the space.", "Our own script averages the atoms' charges, and gives any maximum of the density on a bond between two like atoms of a non-metal or metalloid to those atoms.", "Electrons between the atoms, as in an electride, count as an atom's unless the density has a maximum there.", "The values leave out spin–orbit coupling."], "values": {"mean_charges_e": {"V": 0.83, "Re": -0.96, "Si": -0.71}, "charges_of_unlike_sites_e": {"V1": 0.76, "V2": 0.91}, "mean_basin_volumes_Å3": {"V": 9.8, "Re": 17.9, "Si": 14.4}}, "structure": {"cell": {"a": 4.639, "b": 6.704, "c": 6.688}, "sites": [["V", "4a", 0, 0, 0], ["V", "4b", 0.25, 0.1248, 0.3757], ["Re", "4b", 0.25, 0.3736, 0.1259], ["Si", "4b", 0.25, 0.2561, 0.7501]], "relaxed_in": "r²SCAN", "starting_structure": "a guess, made by putting other elements into another crystal's structure, and relaxing or resizing it with learned potentials"}, "ground_state": {"method": "r²SCAN", "program": "our DFT code", "energy_above_hull_meV_per_atom": 0, "magnetic_order": "none"}, "run_times": {"this_property": ["Our DFT code, r²SCAN single point with Bader charges (8 atoms, 864 k-points): 68 s on 4 vCPUs (Intel Xeon)."]}}